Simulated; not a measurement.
{"property": "energy of slip along a plane", "host": "SiC", "host_structure": "zinc-blende", "slip": "slip by 1/6[1 1 -2] on (1 1 1), in the glide set", "condition": "+2% of biaxial strain", "series": ["The slip by 1/6[1 1 -2] on (1 1 1), in the glide set in zinc-blende SiC, by biaxial strain"], "definition": "It's the generalised stacking-fault energy: the excess over the perfect crystal, for each unit of area, as the crystal above a plane slips on that below. Its highest value is the unstable fault energy, and isn't a dislocation's Peierls barrier. On the straight path the atoms and the cell relax only along the normal. No atom relaxes along the vector, and the plane keeps its smallest cell, so a lower route may exist. The strain lies in the fault's plane, and the crystal is free along the normal.", "method": "r²SCAN, with plane waves and PAW, in a leaning periodic cell of 18 atoms with no vacuum, and one slip plane in its 23 Å. The learned potential PET-MAD mapped 77 shifts, up to 0.6 Å to either side of the straight path, in the unstrained neutral crystal. It found no route over 4% lower, and r²SCAN's top fell by under 2% when it was shaken and freed sideways. The plane waves faded out smoothly about a cutoff of 390 eV, with Gaussian smearing of 0.05 eV, and energies are taken to zero width. It was relaxed on 9×9×1 k-points, and its energy is on 15×15×1. The DFT code's search for lower electronic states ran on each final structure, and included magnetic ones. HSE06, PBEsol and LDA repeated the highest points and the end as single points on r²SCAN's structures, at 390, 390 and 390 eV. The structures were scaled by 1.000 for PBEsol and 0.994 for LDA, which brings the pure host to that functional's own volume. HSE06 took the coarser mesh, and its energies add r²SCAN's change from that to the finer one. There is no spin–orbit coupling, and no vibration or temperature. Neighbours are listed out to 2.30 Å, or to 1.22 times the nearest one's distance if that is more.", "known_errors": "The energy of slip hasn't been checked against measurements. Cells half as long again moved six curves' tops by 0.3% on average. A search on a wider grid, with about four times the points, found no lower unbroken path for any of 20 curves drawn at random. The effect of strain or of carriers hasn't been checked against measurements.", "geometry_r2SCAN": {"vector_in_the_printed_cells_ang": [1.571, 0.907, 0.0], "its_length_ang": 1.814, "gap_between_the_atomic_planes_ang": 0.617}, "straight_path": {"highest_energy_mJ_per_m2": {"r2SCAN": 2752, "HSE06": 2816, "PBEsol": 2628, "LDA": 2714}, "agreement": "The methods agree on the sign. They span 188, or 7% of their mean size.", "its_share_of_the_vector": 0.5, "steepest_slope_r2SCAN_GPa": 48.11, "curve_r2SCAN": {"share_of_the_vector": [0.1, 0.2, 0.3, 0.4, 0.5, 0.6, 0.7, 0.8, 0.9, 1.0], "energy_mJ_per_m2": [391, 1209, 2016, 2562, 2752, 2565, 2025, 1231, 425, 39.6], "restoring_stress_GPa": [38.05, 48.0, 38.82, 20.56, 0.08, -20.43, -38.17, -47.22, -37.53, 0.0], "expansion_along_the_normal_ang": [0.01, 0.04, 0.08, 0.1, 0.12, 0.11, 0.09, 0.06, 0.03, 0.02], "gap_on_the_mesh_eV": [1.57, 0.78, 0.18, 0.0, 0.0, 0.01, 0.29, 0.86, 1.58, 1.97], "shortest_distance_across_the_plane_ang": ["C–Si 1.85", "C–Si 1.80", "C–Si 1.77", "C–Si 1.76", "C–Si 1.76", "C–Si 1.76", "C–Si 1.78", "C–Si 1.80", "C–Si 1.85", "C–Si 1.92"]}, "at_the_highest_point_r2SCAN": {"on_the_coarser_mesh_mJ_per_m2": 2752, "nearest_inequivalent_atoms": [{"element": "C", "height_ang": -2.88, "neighbours_ang": "1 Si at 1.885, 3 Si at 1.917", "bader_charge_e": -2.84}, {"element": "Si", "height_ang": -2.26, "neighbours_ang": "1 C at 1.860, 3 C at 1.917", "bader_charge_e": 2.86}, {"element": "C", "height_ang": -0.4, "neighbours_ang": "2 Si at 1.761, 1 Si at 1.860", "bader_charge_e": -2.79}, {"element": "Si", "height_ang": 0.4, "neighbours_ang": "2 C at 1.761, 1 C at 1.864", "bader_charge_e": 2.79}, {"element": "C", "height_ang": 2.26, "neighbours_ang": "1 Si at 1.864, 3 Si at 1.916", "bader_charge_e": -2.87}, {"element": "Si", "height_ang": 2.88, "neighbours_ang": "1 C at 1.881, 3 C at 1.916", "bader_charge_e": 2.86}], "cell_ang": [[3.142, 0.0, 0.0], [1.571, 2.721, 0.0], [0.786, 0.454, 22.671]], "atoms_ang": ["Si 1.571 0.907 0.292", "C 1.571 0.907 2.177", "Si 3.142 1.814 2.798", "C 3.142 1.814 4.683", "Si 4.713 2.721 5.304", "C 4.713 2.721 7.189", "Si 1.571 0.907 7.809", "C 1.571 0.907 9.669", "Si 3.928 2.268 10.463", "C 3.928 2.268 12.327", "Si 0.786 0.454 12.943", "C 0.786 0.454 14.823", "Si 2.357 1.361 15.448", "C 2.357 1.361 17.330", "Si 3.928 2.268 17.953", "C 3.928 2.268 19.836", "Si 0.786 0.454 20.457", "C 0.786 0.454 22.342"]}}, "energy_at_the_straight_path's_end_mJ_per_m2": {"r2SCAN": 39.6, "HSE06": 26.9, "PBEsol": 19.2, "LDA": 21.3}, "perfect_crystal_r2SCAN": {"space_group": "F-43m (216)", "unstrained_cell_to_which_the_indices_refer": {"a_ang": 4.356, "b_ang": 4.356, "c_ang": 4.356, "alpha": 90.0, "beta": 90.0, "gamma": 90.0}, "bulk_modulus_at_fixed_shape_and_sites_GPa": 227, "unstrained_gap_eV": 1.72, "stress_xx_yy_zz_GPa_tension_positive": [11.3, 11.3, 0.0], "atoms": [{"element": "Si", "neighbours_ang": "1 C at 1.889, 3 C at 1.916", "bader_charge_e": 2.85}, {"element": "C", "neighbours_ang": "1 Si at 1.889, 3 Si at 1.916", "bader_charge_e": -2.85}]}, "run_times": ["r²SCAN relaxation of the perfect crystal, in the DFT code (2 atoms): 8 s on 8 vCPUs (AMD EPYC).", "a search of paths of slip on the learned potential PET-MAD (10 atoms): 20 s on 16 vCPUs (AMD EPYC).", "r²SCAN single points of the perfect crystal, in the DFT code (18 atoms): 23 s on 8 vCPUs (AMD EPYC).", "r²SCAN relaxations and single points along a slip, in the DFT code, 2 runs (18 atoms): 82 to 520 s each on 16 vCPUs (Intel Xeon).", "HSE06 single points on r²SCAN's structures, in the DFT code (18 atoms): 180 s on 16 vCPUs (Intel Xeon).", "PBEsol search for the perfect crystal's volume, in the DFT code (2 atoms): 3 s on 8 vCPUs (AMD EPYC).", "PBEsol single points on r²SCAN's structures, in the DFT code (18 atoms): 92 s on 16 vCPUs (Intel Xeon).", "LDA search for the perfect crystal's volume, in the DFT code (2 atoms): 4 s on 8 vCPUs (AMD EPYC).", "LDA single points on r²SCAN's structures, in the DFT code (18 atoms): 81 s on 16 vCPUs (Intel Xeon)."]}